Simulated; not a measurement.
{"formula": "SrPt3P", "space_group": "P4mm", "property": "plasma frequency and Fermi velocity", "method": {"name": "r²SCAN", "program": "The DFT code and BoltzTraP2 26.3.1", "known_error": "In our tests on 28 metals, its plasma frequencies missed the measured ones by 13% in the median and were mostly too high, most of all in the magnets Fe and FeSn, at 1.7 and 2.6 times the measured."}, "notes": ["BoltzTraP2 interpolated the bands from 210 irreducible k-points. The sums over the Fermi surface are at 300 K, without spin–orbit coupling. The plasma frequency is Drude's, unscreened. All electrons are taken to have one mean free path λ, which isn't calculated. Correlations that make electrons heavier are left out."], "structure": {"cell": {"a": 4.131, "c": 5.375}, "sites": [["Sr", "1a", 0, 0, 0], ["Pt", "1b", 0.5, 0.5, 0.1412], ["Pt", "2c", 0.5, 0, 0.5043], ["P", "1b", 0.5, 0.5, 0.7231]], "relaxed_in": "r²SCAN", "starting_structure": "a guess, made by putting other elements into another crystal's structure, and relaxing or resizing it with learned potentials"}, "values": {"plasma_frequency_eV": 4.76, "rms_fermi_velocity_1e5_m_per_s": 4.98, "resistivity_times_mean_free_path_1e-16_ohm_m2": 12.7, "lowest_plasma_frequency_eV": 4.28, "highest_plasma_frequency_eV": 5.6, "resistivity_times_mean_free_path_along_best_axis_1e-16_ohm_m2": 10.3, "resistivity_times_mean_free_path_along_worst_axis_1e-16_ohm_m2": 14.3}, "ground_state": {"method": "r²SCAN", "program": "dft", "energy_above_hull_meV_per_atom": 9, "magnetic_order": "none"}, "notes_on_the_results": {"notes": ["The plasma frequency is 4.28 eV in the ab plane and 5.60 along c, with a root mean square of 4.76. On their own k-mesh, these sums have 0.64 states per eV and atom at the Fermi level.", "The resistivity times λ is 14.3 × 10⁻¹⁶ Ω m² in the ab plane and 10.3 along c, with a harmonic mean of 12.7.", "The remaining notes are on the crystal's structure and ground state.", "The crystal lies 9 meV per atom above another structure of this formula, one from our own calculations in space group P4/nmm."]}, "run_times": {"this_property": ["r²SCAN single point with band energies, 3 runs (5 atoms, 490 k-points): from 18 s (bands at 90 k-points) to 42 s (bands at 320 k-points) on 4 vCPUs (Intel Xeon), summing to 79 s.", "BoltzTraP2, band interpolation and Boltzmann transport, 2 runs (5 atoms, 3 bands): 6 s (210 irreducible k-points) and 7 s (90 irreducible k-points) on 4 vCPUs (AMD EPYC).", "Together these used 6.1 vCPU-minutes."]}}